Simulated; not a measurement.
{"property": "nucleation of a metal on a surface: a small cluster, flat against heaped", "metal": "Ru", "atoms": 6, "substrate": "bare GaN(10-10)", "series": ["Ru clusters on bare GaN(10-10), by the number of atoms", "Clusters of 6 atoms on bare GaN(10-10), by the metal", "Clusters of 6 Ru atoms, by the substrate"], "slab": "The slab was cut from the bulk crystal, with 4 bilayers and a bare, relaxed back. The lowest 2 are held. Its cell has 96 atoms.", "method": "Plane-wave PAW DFT, with a dipole correction, a 2×2 k-mesh and 0.03 eV of Gaussian smearing, from which the energies are extrapolated to none. r²SCAN+rVV10 (cutoff 510 eV) chose the structures. PBEsol (510 eV) and rev-vdW-DF2 (510 eV) relaxed those again wherever they give a value, with no wider search. All are on r²SCAN+rVV10's lattice. HSE06+D3(BJ) (510 eV) gives single points on r²SCAN+rVV10's structures. In the DFT code each final energy had a search for lower electronic states with collinear spins, which doesn't try every magnetic order. There is no spin–orbit, zero-point or thermal term, and no vibrations were calculated. The free atom is in each method's lowest state, which needn't be the real atom's.", "search": "The learned potentials PET-MAD-S v1.6.0 and PET-OMat-S v1.0.0 (with D3) and a third one relaxed 490 random, grown and altered starts, and any that split or came within 4.3 Å of its periodic image was dropped. r²SCAN+rVV10 at 450 eV on a 1×1 k-mesh shifted off Γ began to relax 21 of their low structures, and went on with 7, of which 2 had the full settings. A potential also chose some of the relaxations' steps, but every structure here ends on DFT's own forces (at most 0.06 eV/Å, or 0.08 in the other relaxed methods).", "definitions": "A cluster is heaped if an atom sits on top of others, or stands over 1.2 Å above one and clearly further from the slab, so an upright one counts. Any other is called flat, and can be tilted, puckered or even three-dimensional. Either may be a saddle. One under which a bond of the slab has parted counts apart, as reacted. Reactions, alloying and defects weren't searched for. But for their difference, the energies are of the lower of flat and heaped, and a positive binding is a gain.", "known_errors": "This method missed our own marks against measurements. In r²SCAN+rVV10, dimers' binding on metals had a median error of 47% (0.09 eV; always guessing the measured median gives 34%), too strong in 6 of 14, with the right sign in 10 of 11 changes over 0.1 eV. Lone atoms' binding, nearly all on metals, had a median error of 26% (0.53 eV; always guessing the measured median gives 15%), too strong in 21 of 26, with the right sign in 48 of 62 changes over 0.1 eV. Whether the flat cluster of six is the lower gave the observed wetting in 50 of 59 pairs, and wrongly said 'wets' in 9 and 'does not wet' in 0, while guessing that metals alone are wetted gets 50. No nitride, silica or passivated face was among these. A search of twice the effort from another seed, on 25 random pairs of this sort, ended over 0.1 eV lower for 8 of 129 structures and as much higher for 1 (by at most 1.2 eV, or 11% of that one's binding against free atoms). It found 6 forms that the first hadn't, and missed 3. With a denser mesh (and a metal one layer thicker) or a wider sheet, the binding per atom of 12 clusters of four against free atoms moved by at most 0.09 eV (2%). Heaped less flat moved by at most 0.11 eV (10% of its mean size), but for one case whose new search missed the lowest heap, by 2.0 eV.", "doubts": ["Some of these results are doubtful; see the notes after them."], "note": "Its flat form's atoms differ in height by 0.9 Å, so that form isn't a level layer.", "energies_eV": {"heaped less flat, for the whole cluster (positive if flat is lower)": {"r²SCAN+rVV10": 0.36, "PBEsol": 0.26, "rev-vdW-DF2": 0.3, "HSE06+D3(BJ)": 0.54}, "binding per atom, against lone adatoms": {"r²SCAN+rVV10": 1.73, "PBEsol": 1.99, "rev-vdW-DF2": 1.94, "HSE06+D3(BJ)": 1.42}, "binding of the last atom, against a lone adatom": {"r²SCAN+rVV10": 2.49, "PBEsol": 2.72, "rev-vdW-DF2": 2.68}, "energy per atom over the bulk metal": {"r²SCAN+rVV10": 1.96, "PBEsol": 2.12, "rev-vdW-DF2": 1.91}, "binding per atom, against free atoms": {"r²SCAN+rVV10": 4.71, "PBEsol": 5.65, "rev-vdW-DF2": 5.25, "HSE06+D3(BJ)": 4.18}, "binding against two clusters, of 4 and 2 atoms": {"r²SCAN+rVV10": 2.64, "PBEsol": 2.97, "rev-vdW-DF2": 2.72, "HSE06+D3(BJ)": 2.37}, "binding against two clusters, of 3 and 3 atoms": {"r²SCAN+rVV10": 3.38, "PBEsol": 4.92, "rev-vdW-DF2": 4.69}}, "agreement_on_the_sign": {"heaped less flat, for the whole cluster (positive if flat is lower)": "all 4 methods agree", "binding per atom, against lone adatoms": "all 4 methods agree"}, "structures_in_r²SCAN+rVV10": {"surface_cell_ang": [[10.85, 0.0], [-4.94, 9.09]], "flat": {"shape": "three-dimensional", "raised_atoms": 0, "distances_between_neighbours_ang": [2.21, 2.22, 2.22, 2.52, 2.52, 2.55, 2.56], "each_atom's_nearest_in_the_slab_ang": ["N 1.96", "N 2.01", "Ga 2.49", "Ga 2.49", "N 2.01", "N 1.96"], "heights_over_the_clean_slab's_highest_atom_but_H_ang": [1.62, 1.77, 2.49, 2.49, 1.77, 1.62], "largest_move_of_a_slab_atom_but_H_ang": 0.56, "bader_charge_e": 0.58, "atoms'_Hirshfeld_moments_muB": [-0.6, -1.1, 0.8, 0.8, -1.1, -0.6], "moment_of_the_cell_muB": -2.0, "highest_filled_and_lowest_empty_level_on_the_mesh_from_the_vacuum_eV": [-4.42, -4.05], "binding_within_the_cluster_lifted_off_and_frozen_eV": 16.54, "binding_of_that_frozen_cluster_to_the_slab_eV": 11.72, "distance_to_its_periodic_image_ang": 5.5, "atoms_from_its_middle_ang": ["Ru -2.12 1.58 -0.34", "Ru 2.13 -1.60 -0.19", "Ru 0.96 0.55 0.53", "Ru -0.99 -0.50 0.53", "Ru 0.18 -2.66 -0.19", "Ru -0.17 2.64 -0.34"], "nearest_slab_atoms_ang": ["N 0.54 2.24 -2.12", "N -2.17 0.77 -2.12", "N 0.29 -3.83 -1.83", "N 3.05 -2.33 -1.83", "Ga -1.20 -0.96 -1.91", "Ga 1.46 0.49 -1.91", "Ga -3.66 3.48 -1.75", "Ga -0.93 4.96 -1.75", "Ga 1.36 -2.51 -2.84", "Ga -1.15 2.13 -3.03", "Ga 1.69 3.63 -2.82", "Ga -3.96 0.56 -2.82", "Ga 4.15 -0.98 -2.75", "Ga -1.44 -4.02 -2.75", "N 0.43 -0.80 -2.95", "N -2.07 3.82 -2.88"]}, "heaped": {"shape": "three-dimensional", "raised_atoms": 2, "distances_between_neighbours_ang": [2.23, 2.24, 2.27, 2.33, 2.36, 2.38, 2.39, 3.25, 3.25, 3.28, 3.29], "each_atom's_nearest_in_the_slab_ang": ["N 2.13, Ga 2.43", "Ga 3.10", "Ga 3.20", "N 2.19, Ga 2.44", "N 1.97", "N 2.02"], "heights_over_the_clean_slab's_highest_atom_but_H_ang": [1.66, 3.09, 3.18, 1.71, 1.86, 1.93], "largest_move_of_a_slab_atom_but_H_ang": 0.47, "bader_charge_e": 0.61, "atoms'_Hirshfeld_moments_muB": [0.8, 0.7, -0.9, 0.5, -0.8, -1.4], "moment_of_the_cell_muB": -2.0, "highest_filled_and_lowest_empty_level_on_the_mesh_from_the_vacuum_eV": [-4.39, -3.94], "binding_within_the_cluster_lifted_off_and_frozen_eV": 17.9, "binding_of_that_frozen_cluster_to_the_slab_eV": 9.99, "distance_to_its_periodic_image_ang": 6.4, "atoms_from_its_middle_ang": ["Ru 1.87 -1.19 -0.58", "Ru 1.06 0.53 0.85", "Ru -0.93 -0.56 0.94", "Ru -0.11 -2.21 -0.53", "Ru 0.01 2.29 -0.38", "Ru -1.91 1.14 -0.31"], "nearest_slab_atoms_ang": ["N 0.46 2.25 -2.30", "N -2.30 0.77 -2.26", "N 2.92 -2.23 -2.11", "N 0.12 -3.71 -2.12", "Ga 1.37 0.52 -2.23", "Ga -1.32 -0.93 -2.21", "Ga 1.23 -2.40 -3.11", "Ga -1.26 2.12 -3.17", "N 0.29 -0.71 -3.30", "Ga 4.03 -0.92 -3.04", "Ga 1.56 3.66 -3.06", "Ga -1.60 -3.94 -3.03"]}}, "states_in_HSE06+D3(BJ)": {"flat": {"moment_of_the_cell_muB": -2.0, "highest_filled_and_lowest_empty_level_on_the_mesh_from_the_vacuum_eV": [-4.53, -3.58]}, "heaped": {"moment_of_the_cell_muB": -2.0, "highest_filled_and_lowest_empty_level_on_the_mesh_from_the_vacuum_eV": [-4.34, -3.39]}, "clean slab": {"band_edges_from_the_vacuum_on_a_2x2_mesh_through_Gamma_eV": [-6.27, -3.46]}, "D3's_part_of_heaped_less_flat_which_can_jump_with_coordination_eV": 0.22}, "lone_adatom": {"binding_against_the_free_atom_eV": {"r²SCAN+rVV10": 2.98, "PBEsol": 3.66, "rev-vdW-DF2": 3.31, "HSE06+D3(BJ)": 2.76}, "in_r²SCAN+rVV10": {"each_atom's_nearest_in_the_slab_ang": ["N 2.16, N 2.17"], "heights_over_the_clean_slab's_highest_atom_but_H_ang": [1.44], "largest_move_of_a_slab_atom_but_H_ang": 0.27, "bader_charge_e": 0.31, "atoms'_Hirshfeld_moments_muB": [2.1], "moment_of_the_cell_muB": 2.0, "highest_filled_and_lowest_empty_level_on_the_mesh_from_the_vacuum_eV": [-4.54, -3.85]}}, "free_atom's_unpaired_electrons": {"r²SCAN+rVV10": 4.0, "PBEsol": 4.0, "rev-vdW-DF2": 4.0, "HSE06+D3(BJ)": 4.0}, "bulk_metal_cohesive_energy_eV": {"r²SCAN+rVV10": 6.67, "PBEsol": 7.77, "rev-vdW-DF2": 7.16}, "clean_slab_in_r²SCAN+rVV10": {"band_edges_from_the_vacuum_on_a_2x2_mesh_through_Gamma_eV": [-5.87, -3.91]}, "other_runs": "Those of the lone adatom, the clean slab and the other references are in this pair's record of two atoms, and each smaller cluster's in its own.", "notes_on_the_results": {"doubts": ["The lone adatom is only metastable. A separate search found one that stretches or opens a bond of the surface, and is more strongly bound by 0.11 eV in r²SCAN+rVV10 (4% of its binding).", "With 4, 5 and 6 Ru a learned potential gave a lower structure that came too near its periodic image, such as an endless chain, so a larger cell may hold a lower and longer shape.", "The program questioned the state or energy of the heaped cluster of 5 in PBEsol (unconfirmed_state), the flat cluster in HSE06+D3(BJ) (dispersion_reference_change, unconfirmed_state), the heaped cluster in r²SCAN+rVV10 (unconfirmed_state) and the heaped cluster in HSE06+D3(BJ) (dispersion_reference_change, lost_charge_order, unconfirmed_state)."]}, "run_times": ["relaxations with a learned potential, and not DFT, 5 runs (102 atoms): 1 to 31 s each on one shared H100.", "search for a cluster's structures on the learned potential PET-MAD-S v1.6.0 (102 atoms): 615 s on 8 vCPUs (AMD EPYC).", "search for a cluster's structures on the learned potential PET-OMat-S v1.0.0 (102 atoms): 594 s on 8 vCPUs (AMD EPYC).", "r²SCAN+rVV10 points of a first look at a cluster, in the DFT code, 8 runs (102 atoms): 242 to 1,026 s each on 8 vCPUs (AMD EPYC, Intel Xeon).", "r²SCAN+rVV10 points of a first look at a cluster (first steps chosen on PET-OMat-S v1.0.0, corrected to them), in the DFT code, 6 runs (102 atoms): 383 to 725 s each on 8 vCPUs (AMD EPYC, Intel Xeon).", "r²SCAN+rVV10 points of a first look at a cluster (first steps chosen on PET-MAD-S v1.6.0, corrected to them), in the DFT code, 7 runs (102 atoms): 282 to 879 s each on 8 vCPUs (AMD EPYC, Intel Xeon).", "r²SCAN+rVV10 points that relax a cluster (first steps chosen on PET-MAD-S v1.6.0, corrected to them), in the DFT code, 5 runs (102 atoms): 29 to 60 s each on one H100.", "r²SCAN+rVV10 points that relax a cluster, in the DFT code (102 atoms): 26 s on one H100.", "r²SCAN+rVV10 points that relax a cluster (first steps chosen on PET-OMat-S v1.0.0, corrected to them), in the DFT code (102 atoms): 78 s on one H100.", "r²SCAN+rVV10 points that relax a cluster, with the search for lower states (first steps chosen on PET-MAD-S v1.6.0, corrected to them), in the DFT code, 2 runs (102 atoms): 60 to 133 s each on one H100.", "PBEsol points that relax a cluster, with the search for lower states (first steps chosen on PET-MAD-S v1.6.0, corrected to them), in the DFT code, 2 runs (102 atoms): 47 to 52 s each on one H100.", "rev-vdW-DF2 points that relax a cluster, with the search for lower states (first steps chosen on PET-MAD-S v1.6.0, corrected to them), in the DFT code, 2 runs (102 atoms): 63 to 106 s each on one H100.", "HSE06+D3(BJ) single point of a cluster on its slab, with the search for lower states, in the DFT code, 2 runs (102 atoms): 217 to 253 s each on one H100.", "r²SCAN+rVV10 single points of a cluster lifted off its slab, with the search for lower states, in the DFT code, 2 runs (6 atoms): 26 to 37 s each on one H100."]}